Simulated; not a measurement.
{"formula": "ZrMn4Ge6", "space_group": "Fmm2", "property": "orbital make-up of the electronic states", "method": {"name": "r²SCAN, with Löwdin's projections of the states", "program": "our DFT code", "known_error": "In our tests on 61 crystals, our DFT code and VASP agreed within 0.05 eV on a centre and 1 point on a share nine times in ten, but another choice of orbitals often changes a share by 10 to 60% of itself, and typically moves a centre by 0.1 eV, or by 0.3 for an early metal's d and 0.7 for a metal's p."}, "notes": ["Our DFT code projects the states on free atoms' orbitals, made orthogonal by Löwdin's method, and our own script averages over energy, so counts and shares are approximate.", "A shell's centre is the mean energy of the middle 80% of its filled states, over all its element's atoms, and its marks are the means around their 10% and 90% points. Its count includes its share of the bonds, so a formally empty shell has one too.", "Energies are from the Fermi level, and states are counted down to −12 eV, or −17 for Zr 4d, Ge 4s and Ge 4p. A shell may have gaps between its marks, so its centre is a mean and needn't be a level. Weight in a distant band can pull a mark far out, and the centre too.", "Densities of states are of both spins, and are converged to about 5%, except beside narrow peaks and in dips. Those at the Fermi level are averaged over about 0.1 eV, so beside a steep edge they take in its tail.", "The rest of the states lies in shells that aren't named, such as most elements' outer s, or in no orbital, as between the atoms. Most metals' empty p shells aren't projected on, so their neighbours' counts and shares take in part of that weight.", "The remaining notes are on the crystal's structure and ground state.", "r²SCAN can give a metal moments that are too large, or that the real one lacks, and can choose the wrong order."], "structure": {"cell": {"a": 8.876, "b": 8.989, "c": 8.814}, "sites": [["Zr", "4a", 0, 0, 0], ["Mn", "8c", 0, 0.1696, 0.4593], ["Mn", "8d", 0.167, 0, 0.6087], ["Ge", "8b", 0.25, 0.25, 0.0225], ["Ge", "8c", 0, 0.1921, 0.7337], ["Ge", "8d", 0.1728, 0, 0.3177]], "relaxed_in": "r²SCAN", "starting_structure": "a guess, made by putting other elements into a known structure and scaling its cell"}, "values": {"filled_shells": {"Zr 4d": {"electrons_per_atom": 2.9, "centre_eV": -2.39, "lower_mark_eV": -6.9, "upper_mark_eV": -0.5}, "Mn 3d": {"electrons_per_atom": 6.0, "centre_eV": -2.28, "lower_mark_eV": -4.7, "upper_mark_eV": -0.7}, "Ge 4s": {"electrons_per_atom": 1.5, "centre_eV": -8.87, "lower_mark_eV": -11.3, "upper_mark_eV": -4.0}, "Ge 4p": {"electrons_per_atom": 2.8, "centre_eV": -3.6, "lower_mark_eV": -7.7, "upper_mark_eV": -1.1}}, "states_at_the_fermi_level_per_eV_per_atom": 0.56, "mean_states_per_eV_per_atom_in_ranges_from_the_fermi_level": {"−1.5 to 0 eV": 0.69, "−0.3 to 0 eV": 0.38, "0 to 0.3 eV": 0.53, "0 to 1.5 eV": 0.65}, "shares_at_the_fermi_level_percent": {"Mn 3d": 58, "Ge 4p": 24, "Zr 4d": 12, "Ge 4s": 3, "the rest": 3}, "states_at_the_fermi_level_per_eV_per_atom_of_its_element": {"Zr 4d": 0.73, "Mn 3d": 0.88, "Ge 4s": 0.027, "Ge 4p": 0.25}}, "ground_state": {"method": "r²SCAN", "program": "our DFT code", "energy_above_hull_meV_per_atom": 248, "magnetic_order": "antiferromagnetic"}, "notes_on_the_results": {"notes": ["Within 1.5 eV of the Fermi level the density of states, per eV and atom and averaged over about 0.1 eV, is highest (0.98) at −1.45 eV. Within 1.5 eV of the Fermi level it is lowest (0.33) at −0.20 eV.", "The remaining notes are on the crystal's structure and ground state.", "The crystal's relaxation began in space group I-42m with 11 atoms in the primitive cell, and didn't keep that symmetry."]}, "run_times": {"this_property": ["Our DFT code, r²SCAN single point with density of states (22 atoms, 144 k-points, 968-point k-mesh for the density of states, spin-polarised): 4.4 min on 16 vCPUs (AMD EPYC)."]}}